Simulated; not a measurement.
{"material": "P6₃22 Ni₃N(0001) on Pm-3m KMgF₃(100)", "family": "metals on semiconductors and insulators", "design": {"substrate": "KMgF3", "film": "Ni3N", "fit": 1}, "method": "One abrupt interface between two stoichiometric slabs in vacuum, at 0 K, with the film strained to the substrate. Each crystal was relaxed beforehand in r²SCAN+rVV10 in VASP. The learned potential PET-MAD ranked its faces and endings, and with D3 chose the arrangement, and but for a ferromagnet set the film's thinning and inner displacements and each slab's far face, which DFT holds as they are. r²SCAN+rVV10 in our DFT code (PAW, 480 eV, dipole correction) relaxed up to 6 Å on each side of the interface, and the same atoms of each slab alone, for up to three pairs of endings. The values are those of the pair with the highest work of separation less what its two cuts cost in the potential. Band edges are those of the unstrained bulk crystals in HSE06, plus any spin–orbit shift from r²SCAN in VASP, lined up by the atoms' potentials in each slab's middle, and followed to the interface along any field there.", "check_against_measurements": {"summary": "The barriers were compared with published measurements on 249 pairs, whatever face was measured and with a pair's two barriers related by its measured gap, and were 0.45 eV off for electrons and 0.53 for holes (root mean square), with the largest misses on wide gaps. Their differences between two substrates under one metal beat predicting none, though for electrons only narrowly without the gaps of over 5 eV, but those between two metals on one substrate didn't: they were 0.44 eV off against 0.38, though 70% of those measured at 0.2 eV or more had the right sign. The works were compared with those of 62 pairs, mostly from liquid drops on ceramics or glass and then raised by 28% (the median by which the solid metals' calculated surface energies exceed their liquids' measured surface tensions), and were 0.76 J/m² too high on average, most of all on nitrides, SiC and diamond, and their differences were worse than predicting none (1.04 against 0.54 J/m²). The dipole is unchecked. Where two metals' barriers were calculated to differ by 0.65 eV or more, the measured difference was typically a third of that, so a ranking of metals is the calculation's, and may not hold in real contacts. The 25 electron barriers that were calculated at 0.6 eV or less, with 1.5 eV or more for holes, were 0.5 eV too low on average. About a fifth of the library was added after this comparison: most of its magnets, ordered alloys and semimetals, every crystal of over 24 atoms, and those with Pr, Nd or a noble gas. Eleven electron barriers with those metals, seven of them Cr's, were then 0.77 eV off, or 0.43 without Cr on BN, which was 2.2 eV too low. Three more were stopped unfinished.", "properties": {"electron barrier": {"bar": "missed, with an error in a change of substrate of 0.63 eV, against a bar of 0.40 and 1.31 for predicting no change", "least_change_taken_as_resolved": "0.65 eV"}, "hole barrier": {"bar": "missed, with an error in a change of substrate of 0.80 eV, against a bar of 0.40 and 1.71 for predicting no change", "least_change_taken_as_resolved": "0.8 eV"}}, "failed": {"a barrier's change between two metals on one substrate": "an error of 0.44 eV, against a bar of 0.40 and 0.38 for predicting no change", "work of separation": "an error in a change of 1.04 J/m², against a bar of 0.45 and 0.54 for predicting no change"}}, "known_limit": "Against measurements of liquid metals on crystals with a gap, this method's works of separation did worse than predicting no change. They are those of ideal, clean faces, and can be many times the measured ones, above all on diamond, SiC and nitrides. Where a line on other endings gives only their values, their warnings weren't printed. Such an ending may have a field, charge in its bands, next to no gap or rearranged atoms, as about half of those in a test of junctions did.", "warnings": ["Nothing tests whether the two crystals would react, or whether this interface could be grown. Other faces, endings or oxygen contents can give very different values."], "substrate": {"formula": "KMgF3", "space_group": "Pm-3m", "lattice_lengths_A": [3.95, 3.95, 3.95], "face": "(100)", "cells_in_the_ending": 1, "outer_planes_before_relaxing": "MgF₂, KF at 2.0 Å", "hse06_gap_eV": 9.8, "spin_orbit_coupling_included": false, "bare_ionisation_energy_eV": 9.41, "bare_electron_affinity_eV": -0.39}, "film": {"formula": "Ni3N", "space_group": "P6_322", "lattice_lengths_A": [4.57, 4.57, 4.228], "face": "(0001)", "cells_in_the_ending": 1, "outer_planes_before_relaxing": "Ni₃, N at 1.1 Å, Ni₃ at 2.1 Å", "bare_work_function_eV": 5.2}, "fit": "5 cells of Ni₃N(0001) on 6 of KMgF₃(100), with [1-100] along [010], in 93.6 Å² and 270 atoms; the film is strained by +3.7% and −0.2% in the plane and −1.8% along its normal", "values": {"electron_barrier_eV": 4.29, "hole_barrier_eV": 5.51, "work_of_separation_J_per_m2": 0.58, "shortest_distance_across_A": 2.14, "interface_dipole_eV": 1.3}, "standard_errors": {}, "definitions": {"electron_barrier_eV": "The substrate's conduction edge less the Fermi level.", "hole_barrier_eV": "The Fermi level less the substrate's valence edge.", "work_of_separation_J_per_m2": "The energy to part the interface into two relaxed slabs, with the film still strained.", "shortest_distance_across_A": "The shortest distance between an atom of the substrate and one of the film.", "interface_dipole_eV": "How far joining raises the film's levels against the substrate's, from where a common vacuum level puts them."}, "search": ["the learned potential PET-MAD, with D3's dispersion, relaxed 32 placings of 4 pairs of endings, and has a work of separation of 0.72 J/m² for this one", "KMgF₃ ends, before relaxing and in one cell of its face, in MgF₂, KF at 2.0 Å", "Ni₃N ends, before relaxing and in one cell of its face, in Ni₃, N at 1.1 Å, Ni₃ at 2.1 Å"], "other_endings": ["in the same DFT with Ni₃N ending in N, Ni₃ at 1.1 Å, N at 2.1 Å, which ranks 0.13 J/m² behind: electron barrier 6.03 eV, hole barrier 3.77 eV, dipole −0.09 eV and work of separation 0.44 J/m²", "in the same DFT with KMgF₃ ending in KF, MgF₂ at 2.0 Å, which ranks 0.22 J/m² behind: electron barrier 4.62 eV, hole barrier 5.18 eV, dipole +2.28 eV and work of separation 0.36 J/m²"], "bonding": "shortest distance across 2.14 Å (Ni–F, the film's atom first); contacts within 1.17 times their covalent radii and 0.7 Å of both atoms' shortest: Ni–Mg 8.5 per nm² at 2.74–3.08 Å", "structure": {"cell_A": [[-7.9, 0.0, 0.0], [-3.95, -11.85, 0.0], [0.0, 0.0, 44.8]], "symbols": "K F Mg F F K F Mg F F K F Mg F F K F Mg F F K F Mg F F K F Mg F F K F Mg F F K F Mg F F K F Mg F F K F Mg F F K F Mg F F K F Mg F F K F Mg F F K F Mg F F K F Mg F F K F Mg F F K F Mg F F K F Mg F F K F Mg F F K F Mg F F K F Mg F F K F Mg F F K F Mg F F K F Mg F F K F Mg F F K F Mg F F K F Mg F F K F Mg F F K F Mg F F K F Mg F F N Ni Ni Ni N Ni Ni Ni N Ni Ni Ni N Ni Ni Ni N Ni Ni Ni N Ni Ni Ni N Ni Ni Ni N Ni Ni Ni N Ni Ni Ni N Ni Ni Ni N Ni Ni Ni N Ni Ni Ni N Ni Ni Ni N Ni Ni Ni N Ni Ni Ni N Ni Ni Ni N Ni Ni Ni N Ni Ni Ni N Ni Ni Ni N Ni Ni Ni N Ni Ni Ni N Ni Ni Ni N Ni Ni Ni N Ni Ni Ni N Ni Ni Ni N Ni Ni Ni N Ni Ni Ni N Ni Ni Ni N Ni Ni Ni N Ni Ni Ni", "substrate_atoms": 150, "positions_from_the_learned_potential_A": [[-7.9, -7.9, 6.78], [-5.93, -5.92, 6.71], [-5.93, -5.93, 8.69], [-7.9, -5.93, 8.7], [-5.93, -7.9, 8.7], [-7.9, -7.9, 10.69], [-5.93, -5.93, 10.68], [-5.92, -5.92, 12.67], [-7.9, -5.92, 12.67], [-5.92, -7.9, 12.67], [-7.9, -7.9, 14.64], [-5.92, -5.92, 14.64], [-5.92, -5.92, 16.62], [-7.9, -5.92, 16.62], [-5.92, -7.9, 16.62], [-7.9, -7.9, 18.59], [-5.92, -5.92, 18.59], [-5.93, -5.92, 20.56], [-7.9, -5.92, 20.58], [-5.93, -7.9, 20.61], [-7.9, -7.9, 22.54], [-5.93, -5.85, 22.55], [-5.92, -5.97, 24.49], [-7.9, -5.98, 24.52], [-5.92, -7.91, 24.38], [-7.9, -3.95, 6.78], [-5.93, -1.97, 6.71], [-5.93, -1.98, 8.69], [-7.9, -1.98, 8.7], [-5.93, -3.95, 8.7], [-7.9, -3.95, 10.69], [-5.93, -1.98, 10.68], [-5.92, -1.98, 12.67], [-7.9, -1.98, 12.67], [-5.92, -3.95, 12.67], [-7.9, -3.95, 14.64], [-5.92, -1.98, 14.64], [-5.92, -1.98, 16.62], [-7.9, -1.98, 16.62], [-5.92, -3.95, 16.62], [-7.9, -3.95, 18.59], [-5.92, -1.98, 18.59], [-5.93, -1.98, 20.57], [-7.9, -1.97, 20.6], [-5.92, -3.94, 20.58], [-7.89, -3.96, 22.58], [-5.97, -1.99, 22.61], [-5.92, -1.97, 24.57], [-7.9, -2.0, 24.67], [-5.99, -3.98, 24.77], [-3.95, -7.9, 6.78], [-1.98, -5.92, 6.71], [-1.98, -5.93, 8.69], [-3.95, -5.93, 8.7], [-9.88, -7.9, 8.7], [-3.95, -7.9, 10.69], [-1.98, -5.93, 10.68], [-1.98, -5.92, 12.67], [-3.95, -5.92, 12.67], [-9.88, -7.9, 12.67], [-3.95, -7.9, 14.64], [-1.98, -5.92, 14.64], [-1.98, -5.92, 16.62], [-3.95, -5.92, 16.62], [-9.88, -7.9, 16.62], [-3.95, -7.9, 18.59], [-1.98, -5.92, 18.59], [-1.97, -5.92, 20.56], [-3.95, -5.92, 20.58], [-9.87, -7.9, 20.61], [-3.95, -7.88, 22.53], [-1.97, -5.85, 22.54], [-9.88, -5.96, 24.49], [-3.95, -5.87, 24.48], [-9.89, -7.9, 24.4], [-3.95, -3.95, 6.78], [-1.98, -1.97, 6.71], [-1.98, -1.98, 8.69], [-3.95, -1.98, 8.7], [-1.98, -3.95, 8.7], [-3.95, -3.95, 10.69], [-1.98, -1.98, 10.68], [-1.98, -1.98, 12.67], [-3.95, -1.98, 12.67], [-1.98, -3.95, 12.67], [-3.95, -3.95, 14.64], [-1.98, -1.98, 14.64], [-1.98, -1.98, 16.62], [-3.95, -1.98, 16.62], [-1.98, -3.95, 16.62], [-3.95, -3.95, 18.59], [-1.98, -1.98, 18.59], [-1.97, -1.98, 20.57], [-3.95, -1.97, 20.62], [-1.98, -3.94, 20.58], [-3.95, -3.95, 22.56], [-1.93, -1.98, 22.6], [-1.98, -1.97, 24.55], [-3.95, -1.96, 24.47], [-1.91, -3.97, 24.74], [-3.95, -0.0, 6.78], [-5.93, -9.87, 6.71], [-5.93, -9.88, 8.69], [-7.9, -9.88, 8.7], [-1.98, -0.0, 8.7], [-3.95, -0.0, 10.69], [-5.93, -9.88, 10.68], [-5.92, -9.88, 12.67], [-7.9, -9.88, 12.67], [-1.98, 0.0, 12.67], [-3.95, 0.0, 14.64], [-5.92, -9.88, 14.64], [-5.92, -9.88, 16.62], [-7.9, -9.88, 16.62], [-1.98, 0.0, 16.62], [-3.95, 0.0, 18.59], [-5.92, -9.88, 18.59], [-5.92, -9.88, 20.56], [-7.9, -9.88, 20.61], [-1.98, -0.01, 20.59], [-3.95, -0.01, 22.55], [-5.85, -9.95, 22.55], [-5.94, -9.84, 24.49], [-7.9, -9.93, 24.44], [-5.81, -11.81, 24.68], [-0.0, -0.0, 6.78], [-9.88, -9.87, 6.71], [-9.88, -9.88, 8.69], [-3.95, -9.88, 8.7], [-5.93, -0.0, 8.7], [-0.0, -0.0, 10.69], [-9.88, -9.88, 10.68], [-9.88, -9.88, 12.67], [-3.95, -9.88, 12.67], [-5.92, 0.0, 12.67], [0.0, 0.0, 14.64], [-9.88, -9.88, 14.64], [-9.88, -9.88, 16.62], [-3.95, -9.88, 16.62], [-5.92, 0.0, 16.62], [0.0, 0.0, 18.59], [-9.88, -9.88, 18.59], [-9.88, -9.88, 20.56], [-3.95, -9.88, 20.56], [-5.92, -0.01, 20.59], [-7.89, -0.02, 22.55], [-9.95, -9.94, 22.56], [-9.85, -9.84, 24.5], [-3.95, -9.77, 24.76], [-9.98, -11.82, 24.7], [-5.25, -0.42, 38.09], [-2.6, -3.63, 37.26], [-9.26, -10.74, 37.26], [-3.96, -1.23, 37.24], [-3.96, -2.84, 36.24], [-7.87, -11.52, 35.18], [-5.28, -2.06, 35.16], [-2.65, -2.03, 35.17], [-5.25, -0.46, 34.15], [-2.63, -3.64, 33.11], [-9.24, -10.73, 33.13], [-3.93, -1.25, 33.11], [-3.96, -2.84, 32.08], [-7.88, -11.52, 31.07], [-5.3, -2.06, 31.04], [-2.62, -2.04, 31.05], [-5.27, -0.46, 30.04], [-2.63, -3.68, 29.0], [-9.23, -10.73, 29.01], [-3.91, -1.23, 29.08], [-3.95, -2.99, 27.82], [-7.89, -11.64, 27.09], [-5.32, -2.0, 27.2], [-2.6, -1.99, 27.18], [-1.3, -2.79, 38.09], [-6.55, -6.0, 37.26], [-1.36, -1.26, 37.26], [-7.91, -3.6, 37.24], [-7.91, -5.21, 36.24], [-7.87, -2.04, 35.18], [-9.23, -4.43, 35.16], [-6.6, -4.4, 35.17], [-1.3, -2.83, 34.15], [-6.58, -6.01, 33.11], [-1.34, -1.25, 33.13], [-7.88, -3.62, 33.11], [-7.91, -5.21, 32.08], [-7.88, -2.05, 31.06], [-9.22, -4.42, 31.03], [-6.59, -4.39, 31.05], [-1.3, -2.84, 30.0], [-6.61, -5.95, 28.99], [-1.29, -1.24, 29.01], [-7.88, -3.58, 28.91], [-7.9, -5.15, 27.81], [-7.87, -2.05, 26.93], [-9.27, -4.42, 26.88], [-6.55, -4.35, 26.88], [-9.2, -7.53, 38.09], [-6.55, -10.74, 37.26], [-9.26, -6.0, 37.26], [-7.91, -8.34, 37.24], [-7.91, -9.95, 36.24], [-7.87, -6.78, 35.18], [-9.23, -9.17, 35.16], [-6.6, -9.14, 35.17], [-9.2, -7.57, 34.15], [-6.58, -10.75, 33.11], [-9.24, -5.99, 33.13], [-7.88, -8.36, 33.11], [-7.91, -9.95, 32.08], [-7.88, -6.78, 31.06], [-9.23, -9.15, 31.04], [-6.58, -9.16, 31.04], [-9.21, -7.56, 30.01], [-6.57, -10.76, 28.98], [-9.2, -5.96, 29.01], [-7.86, -8.32, 29.0], [-7.89, -9.98, 27.84], [-7.88, -6.79, 27.0], [-9.27, -9.1, 27.1], [-6.55, -9.06, 27.08], [-5.25, -5.16, 38.09], [-10.5, -8.37, 37.26], [-5.31, -3.63, 37.26], [-3.96, -5.97, 37.24], [-3.96, -7.58, 36.24], [-3.92, -4.41, 35.18], [-5.28, -6.8, 35.16], [-2.65, -6.77, 35.17], [-5.25, -5.2, 34.15], [-10.53, -8.38, 33.11], [-5.29, -3.62, 33.13], [-3.93, -5.99, 33.11], [-3.96, -7.58, 32.08], [-3.92, -4.43, 31.07], [-5.3, -6.81, 31.04], [-2.63, -6.76, 31.05], [-5.26, -5.22, 30.04], [-10.55, -8.39, 29.01], [-5.27, -3.66, 29.01], [-3.93, -6.03, 29.03], [-3.95, -7.66, 27.81], [-3.94, -4.61, 27.04], [-5.37, -6.79, 27.12], [-2.54, -6.76, 27.12], [-5.25, -9.9, 38.09], [-6.55, -1.26, 37.26], [-5.31, -8.37, 37.26], [-3.96, -10.71, 37.24], [-7.91, -0.47, 36.24], [-3.92, -9.15, 35.18], [-5.28, -11.54, 35.16], [-10.55, -11.51, 35.17], [-5.25, -9.94, 34.15], [-6.58, -1.27, 33.11], [-5.29, -8.36, 33.13], [-3.93, -10.73, 33.11], [-7.91, -0.47, 32.08], [-3.93, -9.17, 31.07], [-5.28, -11.54, 31.03], [-10.55, -11.48, 31.05], [-5.24, -9.97, 30.01], [-6.62, -1.22, 29.01], [-5.24, -8.39, 29.01], [-3.94, -10.71, 28.88], [-7.9, -0.44, 27.8], [-3.93, -9.18, 26.83], [-5.39, -11.65, 26.9], [-10.44, -11.56, 26.92]], "relaxed_positions_A": [[-7.9, -7.9, 6.78], [-5.93, -5.92, 6.71], [-5.93, -5.93, 8.69], [-7.9, -5.93, 8.7], [-5.93, -7.9, 8.7], [-7.9, -7.9, 10.69], [-5.93, -5.93, 10.68], [-5.92, -5.92, 12.67], [-7.9, -5.92, 12.67], [-5.92, -7.9, 12.67], [-7.9, -7.9, 14.64], [-5.92, -5.92, 14.64], [-5.92, -5.92, 16.62], [-7.9, -5.92, 16.62], [-5.92, -7.9, 16.62], [-7.9, -7.9, 18.59], [-5.92, -5.92, 18.59], [-5.93, -5.92, 20.56], [-7.9, -5.92, 20.56], [-5.93, -7.9, 20.59], [-7.91, -7.89, 22.54], [-5.93, -5.82, 22.53], [-5.93, -5.97, 24.49], [-7.9, -5.97, 24.46], [-5.91, -7.91, 24.31], [-7.9, -3.95, 6.78], [-5.93, -1.97, 6.71], [-5.93, -1.98, 8.69], [-7.9, -1.98, 8.7], [-5.93, -3.95, 8.7], [-7.9, -3.95, 10.69], [-5.93, -1.98, 10.68], [-5.92, -1.98, 12.67], [-7.9, -1.98, 12.67], [-5.92, -3.95, 12.67], [-7.9, -3.95, 14.64], [-5.92, -1.98, 14.64], [-5.92, -1.98, 16.62], [-7.9, -1.98, 16.62], [-5.92, -3.95, 16.62], [-7.9, -3.95, 18.59], [-5.92, -1.98, 18.59], [-5.93, -1.98, 20.58], [-7.9, -1.97, 20.57], [-5.92, -3.94, 20.55], [-7.9, -3.96, 22.61], [-6.0, -2.02, 22.6], [-5.9, -1.96, 24.57], [-7.9, -2.0, 24.75], [-6.0, -3.97, 24.79], [-3.95, -7.9, 6.78], [-1.98, -5.92, 6.71], [-1.98, -5.93, 8.69], [-3.95, -5.93, 8.7], [-9.88, -7.9, 8.7], [-3.95, -7.9, 10.69], [-1.98, -5.93, 10.68], [-1.98, -5.92, 12.67], [-3.95, -5.92, 12.67], [-9.88, -7.9, 12.67], [-3.95, -7.9, 14.64], [-1.98, -5.92, 14.64], [-1.98, -5.92, 16.62], [-3.95, -5.92, 16.62], [-9.88, -7.9, 16.62], [-3.95, -7.9, 18.59], [-1.98, -5.92, 18.59], [-1.97, -5.91, 20.56], [-3.95, -5.93, 20.56], [-9.87, -7.9, 20.59], [-3.94, -7.88, 22.53], [-1.97, -5.83, 22.53], [-9.88, -5.97, 24.49], [-3.96, -5.85, 24.42], [-9.89, -7.91, 24.34], [-3.95, -3.95, 6.78], [-1.98, -1.97, 6.71], [-1.98, -1.98, 8.69], [-3.95, -1.98, 8.7], [-1.98, -3.95, 8.7], [-3.95, -3.95, 10.69], [-1.98, -1.98, 10.68], [-1.98, -1.98, 12.67], [-3.95, -1.98, 12.67], [-1.98, -3.95, 12.67], [-3.95, -3.95, 14.64], [-1.98, -1.98, 14.64], [-1.98, -1.98, 16.62], [-3.95, -1.98, 16.62], [-1.98, -3.95, 16.62], [-3.95, -3.95, 18.59], [-1.98, -1.98, 18.59], [-1.97, -1.98, 20.58], [-3.95, -1.98, 20.62], [-1.98, -3.94, 20.56], [-3.95, -3.95, 22.57], [-1.89, -1.99, 22.6], [-1.99, -1.96, 24.57], [-3.94, -1.99, 24.39], [-1.9, -3.97, 24.77], [-3.95, -0.0, 6.78], [-5.93, -9.87, 6.71], [-5.93, -9.88, 8.69], [-7.9, -9.88, 8.7], [-1.98, -0.0, 8.7], [-3.95, -0.0, 10.69], [-5.93, -9.88, 10.68], [-5.92, -9.88, 12.67], [-7.9, -9.88, 12.67], [-1.98, 0.0, 12.67], [-3.95, 0.0, 14.64], [-5.92, -9.88, 14.64], [-5.92, -9.88, 16.62], [-7.9, -9.88, 16.62], [-1.98, 0.0, 16.62], [-3.95, 0.0, 18.59], [-5.92, -9.88, 18.59], [-5.92, -9.88, 20.57], [-7.9, -9.88, 20.6], [-1.98, -0.01, 20.57], [-3.95, -0.01, 22.57], [-5.82, -9.96, 22.54], [-5.95, -9.84, 24.48], [-7.89, -9.92, 24.37], [-5.81, -11.82, 24.64], [-0.0, -0.0, 6.78], [-9.88, -9.87, 6.71], [-9.88, -9.88, 8.69], [-3.95, -9.88, 8.7], [-5.93, -0.0, 8.7], [-0.0, -0.0, 10.69], [-9.88, -9.88, 10.68], [-9.88, -9.88, 12.67], [-3.95, -9.88, 12.67], [-5.92, 0.0, 12.67], [0.0, 0.0, 14.64], [-9.88, -9.88, 14.64], [-9.88, -9.88, 16.62], [-3.95, -9.88, 16.62], [-5.92, 0.0, 16.62], [0.0, 0.0, 18.59], [-9.88, -9.88, 18.59], [-9.88, -9.88, 20.57], [-3.95, -9.88, 20.53], [-5.92, -0.01, 20.58], [-7.89, -0.02, 22.58], [-9.97, -9.93, 22.54], [-9.85, -9.85, 24.5], [-3.95, -9.79, 24.8], [-9.97, -11.83, 24.56], [-5.25, -0.41, 38.15], [-2.6, -3.61, 37.31], [-9.26, -10.72, 37.31], [-3.96, -1.22, 37.29], [-3.96, -2.82, 36.3], [-7.87, -11.51, 35.24], [-5.28, -2.05, 35.21], [-2.65, -2.01, 35.22], [-5.26, -0.45, 34.2], [-2.63, -3.62, 33.17], [-9.24, -10.71, 33.18], [-3.94, -1.24, 33.16], [-3.96, -2.82, 32.13], [-7.9, -11.5, 31.15], [-5.29, -2.06, 31.07], [-2.63, -2.04, 31.09], [-5.29, -0.45, 30.07], [-2.66, -3.65, 29.01], [-9.24, -10.69, 29.08], [-3.87, -1.12, 29.16], [-3.97, -3.11, 27.66], [-7.91, -11.62, 27.13], [-5.25, -1.94, 27.25], [-2.69, -1.96, 27.22], [-1.3, -2.78, 38.15], [-6.55, -5.98, 37.31], [-1.36, -1.24, 37.31], [-7.91, -3.59, 37.29], [-7.91, -5.19, 36.3], [-7.87, -2.03, 35.24], [-9.23, -4.42, 35.21], [-6.6, -4.38, 35.22], [-1.31, -2.82, 34.2], [-6.58, -6.0, 33.17], [-1.34, -1.23, 33.18], [-7.89, -3.61, 33.16], [-7.91, -5.19, 32.13], [-7.9, -2.04, 31.11], [-9.22, -4.41, 31.07], [-6.6, -4.38, 31.08], [-1.31, -2.84, 30.02], [-6.61, -5.94, 29.02], [-1.29, -1.25, 29.02], [-7.89, -3.6, 28.95], [-7.89, -5.15, 27.81], [-7.86, -2.04, 26.97], [-9.29, -4.44, 26.93], [-6.54, -4.36, 26.91], [-9.2, -7.52, 38.15], [-6.55, -10.72, 37.31], [-9.26, -5.98, 37.31], [-7.91, -8.33, 37.29], [-7.91, -9.93, 36.3], [-7.87, -6.77, 35.24], [-9.23, -9.16, 35.21], [-6.6, -9.12, 35.22], [-9.21, -7.56, 34.2], [-6.58, -10.74, 33.17], [-9.24, -5.97, 33.18], [-7.89, -8.35, 33.16], [-7.91, -9.93, 32.13], [-7.88, -6.76, 31.12], [-9.23, -9.14, 31.09], [-6.58, -9.15, 31.1], [-9.21, -7.55, 30.05], [-6.59, -10.73, 29.05], [-9.21, -5.95, 29.04], [-7.85, -8.31, 29.08], [-7.89, -9.97, 27.85], [-7.88, -6.81, 27.07], [-9.27, -9.1, 27.15], [-6.56, -9.04, 27.12], [-5.25, -5.15, 38.15], [-10.5, -8.35, 37.31], [-5.31, -3.61, 37.31], [-3.96, -5.96, 37.29], [-3.96, -7.56, 36.3], [-3.92, -4.4, 35.24], [-5.28, -6.79, 35.21], [-2.65, -6.75, 35.22], [-5.26, -5.19, 34.2], [-10.53, -8.36, 33.17], [-5.29, -3.6, 33.18], [-3.94, -5.98, 33.16], [-3.96, -7.56, 32.13], [-3.94, -4.4, 31.11], [-5.3, -6.8, 31.09], [-2.63, -6.76, 31.11], [-5.26, -5.21, 30.06], [-10.56, -8.39, 29.07], [-5.24, -3.65, 29.01], [-3.92, -6.03, 29.09], [-3.94, -7.67, 27.84], [-3.94, -4.76, 27.04], [-5.37, -6.83, 27.16], [-2.52, -6.81, 27.16], [-5.25, -9.89, 38.15], [-6.55, -1.24, 37.31], [-5.31, -8.35, 37.31], [-3.96, -10.7, 37.29], [-7.91, -0.45, 36.3], [-3.92, -9.14, 35.24], [-5.28, -11.53, 35.21], [-10.55, -11.49, 35.22], [-5.26, -9.93, 34.2], [-6.58, -1.25, 33.17], [-5.29, -8.34, 33.18], [-3.94, -10.72, 33.16], [-7.91, -0.45, 32.13], [-3.93, -9.16, 31.12], [-5.29, -11.55, 31.08], [-10.56, -11.48, 31.09], [-5.24, -9.97, 30.06], [-6.63, -1.23, 29.04], [-5.22, -8.4, 29.06], [-3.95, -10.73, 28.94], [-7.9, -0.42, 27.79], [-3.94, -9.15, 26.84], [-5.43, -11.62, 26.99], [-10.41, -11.49, 27.04]], "largest_force_eV_per_A": 0.042}, "run_times": ["structure search with the learned potential PET-MAD and D3 (270 atoms): 625 s on 16 vCPUs (AMD EPYC).", "r²SCAN+rVV10 potentials and edges of a bulk crystal in our DFT code (5 atoms): 4 s on 16 vCPUs (AMD EPYC).", "HSE06 band edges of a bulk crystal in our DFT code (5 atoms): 8 s on 16 vCPUs (Intel Xeon).", "r²SCAN+rVV10 relaxation of a slab in our DFT code, 7 runs (120 to 270 atoms): 52 to 1,157 s each on 16 vCPUs (AMD EPYC, Intel Xeon).", "r²SCAN+rVV10 single point of a slab in our DFT code, 3 runs (270 atoms): 431 to 659 s each on 60 vCPUs (AMD EPYC).", "r²SCAN+rVV10 single point of a slab in our DFT code, 4 runs (120 to 150 atoms): 173 to 222 s each on 16 vCPUs (AMD EPYC)."]}